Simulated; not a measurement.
{"formula": "Fr2LiLaI6", "space_group": "Fm-3m", "property": "Bader charges", "method": {"name": "r²SCAN+rVV10, with Bader's analysis of the density", "program": "our DFT code", "known_error": "In our tests on over 100 crystals, our DFT code's and VASP's mean charges of an element differed by 0.01 e in the median, and by about 0.3 e at most, in perchlorates, where our DFT code's match a calculation with all the electrons."}, "notes": ["A Bader charge is not an oxidation state: in a salt it's usually smaller, and in an alloy it also counts how the atoms share the space.", "Our own script averages the atoms' charges, and gives any maximum of the density on a bond between two like atoms of a non-metal or metalloid to those atoms.", "The values leave out spin–orbit coupling.", "The remaining notes are on the crystal's structure and ground state.", "Nearly all the compounds of Fr from which the hull is built are copies of like elements' compounds, so a missing competing phase is likelier than usual.", "The gap of a halide in r²SCAN+rVV10 is typically 25 to 35% too narrow, by our tests.", "With spin–orbit coupling a gap in r²SCAN+rVV10 is usually too narrow, so it needn't be nearer the real one than the gap without."], "values": {"mean_charges_e": {"Fr": 0.86, "Li": 0.91, "La": 1.86, "I": -0.75}, "mean_basin_volumes_Å3": {"Fr": 48.1, "Li": 4.1, "La": 22.4, "I": 53.5}}, "structure": {"cell": {"a": 12.121}, "sites": [["Fr", "8c", 0.25, 0.25, 0.25], ["Li", "4a", 0, 0, 0], ["La", "4b", 0.5, 0.5, 0.5], ["I", "24e", 0.2421, 0, 0]], "relaxed_in": "r²SCAN+rVV10", "starting_structure": "a guess, made by putting other elements into another crystal's structure, with its cell estimated from like compounds, by learned potentials and a fit to DFT's volumes"}, "ground_state": {"method": "r²SCAN+rVV10", "program": "our DFT code", "energy_above_hull_meV_per_atom": 3, "magnetic_order": "none"}, "run_times": {"this_property": ["Our DFT code, r²SCAN+rVV10 single point with Bader charges (10 atoms, 5×5×5 k-mesh): 79 s on 4 vCPUs (Intel Xeon)."]}}